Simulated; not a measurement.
{"formula": "La5Si3P", "space_group": "P6_3/mcm", "property": "plasma frequency and Fermi velocity", "method": {"name": "r²SCAN", "program": "The DFT code and BoltzTraP2 26.3.1", "known_error": "In our tests on 28 metals, its plasma frequencies missed the measured ones by 13% in the median and were mostly too high, most of all in the magnets Fe and FeSn, at 1.7 and 2.6 times the measured."}, "notes": ["BoltzTraP2 interpolated the bands from 270 irreducible k-points. The sums over the Fermi surface are at 300 K, without spin–orbit coupling. The plasma frequency is Drude's, unscreened. All electrons are taken to have one mean free path λ, which isn't calculated. Correlations that make electrons heavier are left out."], "caution": "Some of these results are doubtful; see the notes after them.", "structure": {"cell": {"a": 9.097, "c": 7.276}, "sites": [["La", "4d", "1/3", "2/3", 0], ["La", "6g", 0.2464, 0, 0.25], ["Si", "6g", 0.5966, 0, 0.25], ["P", "2b", 0, 0, 0]], "relaxed_in": "r²SCAN", "starting_structure": "a guess, made by putting other elements into another crystal's structure, and relaxing or resizing it with learned potentials"}, "values": {"plasma_frequency_eV": 0.48, "rms_fermi_velocity_1e5_m_per_s": 2.47, "resistivity_times_mean_free_path_1e-16_ohm_m2": 565, "lowest_plasma_frequency_eV": 0.38, "highest_plasma_frequency_eV": 0.63, "resistivity_times_mean_free_path_along_best_axis_1e-16_ohm_m2": 359, "resistivity_times_mean_free_path_along_worst_axis_1e-16_ohm_m2": 794}, "ground_state": {"method": "r²SCAN", "program": "dft", "energy_above_hull_meV_per_atom": 98, "magnetic_order": "none"}, "notes_on_the_results": {"notes": ["The plasma frequency is 0.38 eV in the ab plane and 0.63 along c, with a root mean square of 0.48. On their own k-mesh, these sums have 0.041 states per eV and atom at the Fermi level.", "The resistivity times λ is 794 × 10⁻¹⁶ Ω m² in the ab plane and 359 along c, with a harmonic mean of 565.", "In this method it has few carriers, whose number rests on a slight overlap of the bands, so these figures are only rough.", "The remaining notes are on the crystal's structure and ground state.", "The ground state's bands, in r²SCAN, touch or overlap only slightly, and that functional can close a real gap."]}, "run_times": {"this_property": ["r²SCAN single point with band energies, 7 runs (18 atoms, 150 k-points): from 10 s (bands at 20 k-points) to 40 s (bands at 270 k-points) on 16 vCPUs, summing to 3.2 min.", "BoltzTraP2, band interpolation and Boltzmann transport, 4 runs (18 atoms, 11 bands): from 3 s (98 irreducible k-points) to 5 s (270 irreducible k-points) on 4 vCPUs (AMD EPYC), summing to 16 s.", "Together these used 52 vCPU-minutes."]}}